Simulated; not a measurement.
{"series": "Core-level shifts of the host's atoms around a guest on a site of Si next to an interstitial O in silicon", "what_changes": "the guest and the charge, and with them at times the shape or the kind of site", "about": "These values are gathered from the members' own records, and the series may have further members that aren't given here. A pair of members is compared in the methods that have both. The methods disagree on it if two put it in opposite orders, each by more than any stated margin, and it's otherwise too close to tell if one is within that margin. Signs are counted likewise. A percentage is null where the mean size is within the margin. Agreement between methods doesn't show that they're right.", "quantities": [{"quantity": "the Si 2p shift of the defect's own Si, or else of the one whose bonds it changes most, or if our count of bonds finds none, of the one within 5.5 Å that has the largest initial-state shift, against its own site in the perfect crystal (or, if it's on none, the mean of the sites), in eV", "methods_and_checks": ["Each is a ΔSCF shift in VASP, with a whole core hole, on r²SCAN's structure in a cell of 216 sites, and is positive for a higher binding energy. A small v is a vacancy. This method missed its lab check: r²SCAN's shifts of hosts' atoms were a mean 56% off those measured for the same bonds at surfaces, at interfaces and in films, mostly too large at charged defects and too small at neutral ones, and its shifts of guests were 89% off. That of Si–H in silicon had the wrong sign, and no metal's line was checked. In our tests on a few gas molecules, the frozen core of this PAW file for Si made Si 2p shifts about 10% larger than all-electron ΔSCF's in PySCF with bonds to F or Cl, and about 20% with bonds to O. With one k-point, atoms that should be alike beside a deep defect in silicon can differ in their places and shifts, and the most shifted of them is the one given. "], "members": [{"member": "Al_Si–O_i(+1)", "note": "The Si is on or near a site of its own, 1.8 Å from the nearest part of the defect, and has 1 O at 1.81 Å and 3 Si at 2.33 to 2.48 Å.", "r²SCAN": 1.6, "HSE06": 1.68, "PBEsol": 1.42}, {"member": "Al_Si–O_i(-1)", "note": "The Si is on or near a site of its own, 2.4 Å from the nearest part of the defect, and has 3 Si at 2.30 to 2.34 Å, 1 Al at 2.40 Å and 1 O at 2.95 Å.", "r²SCAN": -1.07, "HSE06": -1.08, "PBEsol": -0.96}, {"member": "As_Si–O_i(+1)", "note": "The Si is on or near a site of its own, 1.6 Å from the nearest part of the defect, and has 1 O at 1.60 Å, 2 Si at 2.33 Å and 1 As at 2.39 Å.", "r²SCAN": 1.41, "HSE06": 1.42, "PBEsol": 1.26}, {"member": "Au_Si–O_i(+1)", "note": "The Si is on or near a site of its own, 1.6 Å from the nearest part of the defect, and has 1 O at 1.63 Å, 2 Si at 2.33 Å and 1 Au at 2.42 Å. With the hole the far atoms feel only part of the charge that they do of a hole in the perfect crystal (74% in r²SCAN and 69% in PBEsol). So some charge may have fallen towards that hole, or another final state may lie close by, and this shift is less sure.", "HSE06": 1.07, "PBEsol": 0.86}, {"member": "Au_Si–O_i(-1)", "note": "The Si is on or near a site of its own, 1.6 Å from the nearest part of the defect, and has 1 O at 1.62 Å, 2 Si at 2.33 Å and 1 Au at 2.39 Å. Another Si's initial-state shift in r²SCAN is the other way, -0.85 eV against this one's +0.48. With the hole the lowest empty level lies only 0.15 eV in PBEsol above the highest filled one, at this k-point. So some charge may have fallen towards that hole, or another final state may lie close by, and this shift is less sure.", "r²SCAN": 0.52, "HSE06": 0.55, "PBEsol": 0.43}, {"member": "B_Si–O_i(-1)", "note": "The Si is on or near a site of its own, 1.6 Å from the nearest part of the defect, and has 1 O at 1.62 Å, 1 B at 2.03 Å and 2 Si at 2.38 Å.", "HSE06": 0.19}, {"member": "C_Si–O_i(0)", "note": "The Si is on or near a site of its own, 1.6 Å from the nearest part of the defect, and has 1 O at 1.61 Å, 1 C at 1.95 Å and 2 Si at 2.39 Å.", "r²SCAN": 1.21, "HSE06": 1.19, "PBEsol": 1.07}, {"member": "Ge_Si–O_i(0)", "note": "The Si is on or near a site of its own, 1.6 Å from the nearest part of the defect, and has 1 O at 1.61 Å, 2 Si at 2.32 Å and 1 Ge at 2.37 Å.", "r²SCAN": 0.6, "HSE06": 0.57, "PBEsol": 0.52}, {"member": "N_Si–O_i(+1)", "note": "The Si is on or near a site of its own, 1.6 Å from the nearest part of the defect, and has 1 O at 1.61 Å, 1 N at 1.93 Å and 2 Si at 2.40 Å. With the hole the lowest empty level lies only 0.16 eV in PBEsol above the highest filled one, at this k-point. So some charge may have fallen towards that hole, or another final state may lie close by, and this shift is less sure.", "r²SCAN": 2.06, "HSE06": 2.08, "PBEsol": 1.85}, {"member": "N_Si–O_i(-1)", "note": "The Si is on or near a site of its own, 1.6 Å from the nearest part of the defect, and has 1 O at 1.62 Å, 1 N at 1.78 Å and 2 Si at 2.34 to 2.43 Å. Another Si's initial-state shift in r²SCAN is the other way, -1.13 eV against this one's +0.72.", "r²SCAN": 1.19, "HSE06": 1.17, "PBEsol": 1.03}, {"member": "Pt_Si–O_i(0)", "note": "The Si is on or near a site of its own, 1.6 Å from the nearest part of the defect, and has 1 O at 1.62 Å, 1 Pt at 2.31 Å and 2 Si at 2.34 Å.", "r²SCAN": 0.65, "HSE06": 0.68, "PBEsol": 0.54}, {"member": "S_Si–O_i(+2)", "note": "The Si is on or near a site of its own, 1.6 Å from the nearest part of the defect, and has 1 O at 1.60 Å, 2 Si at 2.33 Å and 1 S at 2.37 Å. With the hole the lowest empty level lies only 0.10 eV in r²SCAN and 0.06 eV in PBEsol above the highest filled one, at this k-point, and the far atoms feel only part of the charge that they do of a hole in the perfect crystal (74% in r²SCAN and 62% in PBEsol). So some charge may have fallen towards that hole, or another final state may lie close by, and this shift is less sure.", "r²SCAN": 2.22, "HSE06": 2.32, "PBEsol": 1.98}, {"member": "S_Si–O_i(0)", "note": "The Si is on or near a site of its own, 1.7 Å from the nearest part of the defect, and has 1 O at 1.70 Å and 3 Si at 2.35 to 2.50 Å.", "r²SCAN": 1.11, "HSE06": 1.14, "PBEsol": 0.99}, {"member": "Sb_Si–O_i(+1)", "note": "The Si is on or near a site of its own, 1.6 Å from the nearest part of the defect, and has 1 O at 1.60 Å, 2 Si at 2.31 Å and 1 Sb at 2.55 Å.", "r²SCAN": 1.19, "HSE06": 1.2, "PBEsol": 1.07}, {"member": "Se_Si–O_i(+2)", "note": "The Si is on or near a site of its own, 1.6 Å from the nearest part of the defect, and has 1 O at 1.60 Å, 2 Si at 2.32 Å and 1 Se at 2.48 Å. With the hole the lowest empty level lies only 0.13 eV in r²SCAN and 0.07 eV in PBEsol above the highest filled one, at this k-point, and the far atoms feel only part of the charge that they do of a hole in the perfect crystal (68% in PBEsol). So some charge may have fallen towards that hole, or another final state may lie close by, and this shift is less sure.", "r²SCAN": 2.1, "HSE06": 2.19, "PBEsol": 1.87}, {"member": "Se_Si–O_i(0)", "note": "The Si is on or near a site of its own, 1.6 Å from the nearest part of the defect, and has 1 O at 1.61 Å, 2 Si at 2.32 Å and 1 Se at 2.43 Å. With the hole the far atoms feel only part of the charge that they do of a hole in the perfect crystal (75% in r²SCAN and 73% in PBEsol). So some charge may have fallen towards that hole, or another final state may lie close by, and this shift is less sure.", "r²SCAN": 1.1, "HSE06": 1.06, "PBEsol": 1.04}, {"member": "Te_Si–O_i(+2)", "note": "The Si is on or near a site of its own, 1.6 Å from the nearest part of the defect, and has 1 O at 1.60 Å, 2 Si at 2.31 Å and 1 Te at 2.62 Å. With the hole the lowest empty level lies only 0.15 eV in PBEsol above the highest filled one, at this k-point. So some charge may have fallen towards that hole, or another final state may lie close by, and this shift is less sure.", "r²SCAN": 1.92, "HSE06": 1.99, "PBEsol": 1.72}, {"member": "Zn_Si–O_i(0)", "note": "The Si is on or near a site of its own, 1.7 Å from the nearest part of the defect, and has 1 O at 1.73 Å and 3 Si at 2.33 to 2.48 Å. Another Si's initial-state shift in r²SCAN is the other way, -0.63 eV against this one's +1.08.", "r²SCAN": 1.23, "HSE06": 1.27, "PBEsol": 1.09}]}]}